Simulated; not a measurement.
{"formula": "Y2Pt3", "space_group": "C2/m", "property": "electric field gradients and quadrupole couplings", "method": {"name": "r²SCAN", "program": "dft", "known_error": "These runs use's own PAW data, which differ from the ground state's."}, "notes": ["The gradients are for atoms at rest. Vzz is the tensor's principal value of largest size. A site's number counts its element's sites in the structure's order.", "Spin–orbit coupling is left out, which can move the gradients at and beside Pt. In our tests it moved some heavy elements' by next to nothing, and Bi's in Bi₂Se₃ by over half."], "caution": "Some of these results are doubtful; see the notes after them.", "values": {"sites": {"Y1": {"Vzz_1e21_V_per_m2": -3.35, "asymmetry": 0.71}, "Y2": {"Vzz_1e21_V_per_m2": 3.53, "asymmetry": 0.84}, "Pt1": {"Vzz_1e21_V_per_m2": 20.9, "asymmetry": 0.62, "Vzz_axis": "at 80° to its shortest bond (to Pt)"}, "Pt2": {"Vzz_1e21_V_per_m2": 21.8, "asymmetry": 0.55, "Vzz_axis": "at 80° to its shortest bond (to Pt)"}, "Pt3": {"Vzz_1e21_V_per_m2": 17.0, "asymmetry": 0.47, "Vzz_axis": "at 89° to its shortest bond (to Pt)"}, "Pt4": {"Vzz_1e21_V_per_m2": -29.4, "asymmetry": 0.82, "Vzz_axis": "along b"}}}, "structure": {"cell": {"a": 16.795, "b": 4.385, "c": 5.604, "beta": 98.72}, "sites": [["Y", "4i", 0.1699, 0, 0.3259], ["Y", "4i", 0.3898, 0, 0.2024], ["Pt", "2a", 0, 0, 0], ["Pt", "2c", 0, 0, 0.5], ["Pt", "4i", 0.2322, 0, 0.8401], ["Pt", "4i", 0.4411, 0, 0.7254]], "relaxed_in": "r²SCAN", "starting_structure": "a guess, made by putting other elements into another crystal's structure, and relaxing or resizing it with learned potentials"}, "ground_state": {"method": "r²SCAN", "program": "dft", "energy_above_hull_meV_per_atom": 4, "magnetic_order": "none"}, "notes_on_the_results": {"notes": ["By Löwdin's projections in the DFT code, Pt1's d orbitals hold 9.04 electrons, and dxy + dx²−y² − (dxz + dyz)/2 − dz² is −0.12, with z along the axis of Vzz; Pt2's d orbitals hold 9.04 electrons, and dxy + dx²−y² − (dxz + dyz)/2 − dz² is −0.12, with z along the axis of Vzz; Pt4's d orbitals hold 9.02 electrons, and dxy + dx²−y² − (dxz + dyz)/2 − dz² is +0.06, with z along the axis of Vzz. These counts move charge from anions to cations, so they compare only between sites with like neighbours, and to about 0.03 electron. A positive imbalance makes Vzz more positive, but uneven p orbitals, which aren't counted, often outweigh it.", "The gradient at Pt1, Pt2, Pt3 and Pt4 is what is left of large parts that cancel.", "At Y1 and Y2, a coarser mesh of k-points may change the gradient by up to a quarter, or by 0.04 × 10²¹ V/m² where it is small.", "We haven't compared a gradient at Pt1, Pt2, Pt3 and Pt4 with measurement, so the known error doesn't cover it.", "Where the asymmetry is near 1, Vzz's sign and axis say little.", "The remaining notes are on the crystal's structure and ground state.", "Learned potentials relaxed some other structures of this formula and put them higher, and DFT didn't calculate them, so one may still be lower."]}, "run_times": {"this_property": ["r²SCAN single point with electric field gradients (10 atoms, 1,920 k-points): 29 s on 16 vCPUs (AMD EPYC).", "r²SCAN single point with electric field gradients on a coarser k-mesh as a check (10 atoms, 972 k-points): 2.1 min on 4 vCPUs (Intel Xeon).", "r²SCAN single point (10 atoms, 480 k-points): 19 s on 16 vCPUs (AMD EPYC).", "Together these used 21 vCPU-minutes."]}}